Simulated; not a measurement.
{"formula": "CaY2Si3O10", "space_group": "P-1", "property": "effective masses", "method": {"name": "r²SCAN without spin–orbit coupling or phonons, as the bare bands' conductivity masses, averaged over each edge's carriers at 300 K", "program": "The DFT code and BoltzTraP2 26.3.1", "known_error": "We have no test on bands as narrow as its holes', whose masses depend strongly on the functional, and whose real carriers often hop as small polarons, while in our tests the electrons' masses of 12 semiconductors were 8% off HSE06's."}, "notes": ["A carrier's mass is the harmonic mean over directions.", "The distance to the next band is the least at one k-point, among the states within 0.1 eV of the edge.", "Values are capped at 50 mₑ. A heavier mass is only rough, and the interpolation's noise can make it far too light.", "Coordinates of k are in the reciprocal axes of the conventional cell.", "The remaining notes are on the crystal's structure and ground state.", "The gap in r²SCAN is typically 20 to 30% too narrow, by our tests."], "values": {"electron_mass_mₑ": 0.55, "electron_masses_by_direction_mₑ": {"at 18° from [01−1]": 0.51, "at 12° from [1−1−1]": 0.55, "at 24° from [111]": 0.59}, "electron_density_of_states_mass_mₑ": 0.53, "effective_density_of_conduction_states_at_300_K_per_cm3": 9.8e+18, "conduction_bottom_at": "Γ", "distance_to_the_next_conduction_band_eV": 0.4, "hole_mass_mₑ": 7.7, "hole_masses_by_direction_mₑ": {"at 10° from [1−10]": 3.4, "at 11° from [110]": 13, "normal to the ab plane": "over 50"}, "hole_density_of_states_mass_mₑ": 11, "effective_density_of_valence_states_at_300_K_per_cm3": 9.5e+20, "valence_top_at": "zone-boundary point k = (0, 0.5, 0.5)", "distance_to_the_next_valence_band_eV": 0.01}, "structure": {"cell": {"a": 6.67, "b": 6.817, "c": 9.191, "alpha": 72.89, "beta": 85.99, "gamma": 87.61}, "sites": [["Ca", "2i", 0.1071, 0.4271, 0.3136], ["Y", "2i", 0.3378, 0.2427, 0.6841], ["Y", "2i", 0.3631, 0.7501, 0.9926], ["Si", "2i", 0.169, 0.2322, 0.043], ["Si", "2i", 0.1669, 0.8659, 0.3337], ["Si", "2i", 0.3772, 0.7542, 0.6284], ["O", "2i", 0.0243, 0.2796, 0.6063], ["O", "2i", 0.0332, 0.706, 0.0435], ["O", "2i", 0.1061, 0.093, 0.2222], ["O", "2i", 0.2453, 0.5535, 0.7108], ["O", "2i", 0.2612, 0.9024, 0.4814], ["O", "2i", 0.3165, 0.4028, 0.0713], ["O", "2i", 0.3236, 0.108, 0.9539], ["O", "2i", 0.3307, 0.7457, 0.2485], ["O", "2i", 0.3873, 0.897, 0.7411], ["O", "2i", 0.4091, 0.3172, 0.4361]], "relaxed_in": "r²SCAN", "starting_structure": "a guess, made by putting other elements into another crystal's structure, and relaxing or resizing it with learned potentials"}, "ground_state": {"method": "r²SCAN", "program": "dft", "energy_above_hull_meV_per_atom": 2, "magnetic_order": "none"}, "notes_on_the_results": {"notes": ["Holes, whose edge lies at the zone-boundary point k = (0, 0.5, 0.5): 3.38 mₑ at 10° from [1−10], 13.1 at 11° from [110] and 52 normal to the ab plane, with a harmonic mean of 7.67. Their density-of-states mass, with all bands and valleys, is 11.3 mₑ. At the edge's own wavevector, the next band lies 0.11 eV lower. Among the states within 0.1 eV of the edge, that vertical distance falls to about 0.01 eV."]}, "run_times": {"this_property": ["r²SCAN single point with band energies, 6 runs (32 atoms, 32 k-points): from 10 s (bands at 1 k-point) to 53 s (bands at 320 k-points) on 16 vCPUs (AMD EPYC), summing to 3.5 min.", "BoltzTraP2, band interpolation and Boltzmann transport (32 atoms, 8 bands, 600 irreducible k-points): 8 s on 4 vCPUs (Intel Xeon).", "Together these used 57 vCPU-minutes."]}}